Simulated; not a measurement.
{"material": "Fdd2 Ba₃P₄(110) on Pbca PdSe₂(001)", "family": "junctions of semiconductors and insulators", "design": {"substrate": "PdSe2", "film": "Ba3P4", "fit": 1}, "method": "One abrupt interface between two stoichiometric slabs in vacuum, at 0 K, with the film strained to the substrate. Indices are on the axes of each space group's standard setting. Each crystal was relaxed beforehand in r²SCAN+rVV10 in VASP. The learned potential PET-MAD ranked its faces and endings, and with D3 chose the arrangement, and but for magnetic metals and some other magnets set the film's thinning and inner displacements and each slab's far face, which DFT holds as they are. r²SCAN+rVV10 in our DFT code (PAW, 480 eV, dipole correction) relaxed up to 6 Å on each side of the interface, and the same atoms of each slab alone, for up to three pairs of endings. The values are those of the pair with the highest work of separation less the cost of its two cuts, which is the potential's less what the bare slabs gain in DFT. Band edges are those of the unstrained bulk crystals in HSE06, plus any spin–orbit shift, lined up by the atoms' potentials in each slab's middle, and followed to the interface along any field there. The spin–orbit shifts of PdSe₂ are HSE06's own, on that build. They're how far the whole zone's edges move, against the mean potential, when the coupling is turned on. The spin–orbit shifts of Ba₃P₄ are from r²SCAN in VASP.", "check_against_measurements": {"summary": "The valence offsets were compared with published measurements on 103 pairs, whatever face was measured, and the conduction offsets on 40, many of them derived from measured gaps. They were 0.91 and 0.93 eV off (root mean square). Half of the valence offsets were within 0.38 eV, but 19 missed by over 1 eV, and the worst by 3.9 eV. Sorted afterwards, those with a face that is said to be made neutral by a partly filled plane, or with a warning of a field, did no better than predicting no change, and those with a gap of over 6 eV were about 1.2 eV off. The work and the dipole are unchecked. About a fifth of the library was added after this comparison: most of its magnets, ordered alloys and semimetals, every crystal of over 24 atoms, and those with Pr, Nd or a noble gas.", "properties": {"valence offset": {"bar": "missed, with a mean error in a change of 0.92 eV, against a bar of 0.35 and 1.76 for predicting no change", "least_change_taken_as_resolved": "0.95 eV"}, "conduction offset": {"bar": "missed, with a mean error in a change of 0.70 eV, against a bar of 0.35 and 1.42 for predicting no change", "least_change_taken_as_resolved": "0.95 eV"}}}, "known_limit": "Our DFT code often warns that a k-mesh, which is shifted off Γ, lacks the crystal's symmetry. For 107 bulk crystals with that warning, the HSE06 gaps were within 0.1 eV of VASP's. Its effect on the slabs is untested.", "warnings": ["Nothing tests how far the two crystals would react in time, or whether this interface could be grown. Other faces, endings or oxygen contents can give very different values."], "caution": "Some of these results are doubtful; see the notes after them.", "substrate": {"formula": "PdSe2", "space_group": "Pbca", "lattice_lengths_A": [5.777, 5.901, 7.745], "face": "(001)", "cells_in_the_ending": 1, "outer_planes_before_relaxing": "Se₂, Pd₂ at 0.7 Å, Se₂ at 1.4 Å", "on_the_relaxed_bare_face": "each element's outermost atom lies at a depth of 0.0 Å for Se and 0.8 Å for Pd", "hse06_gap_eV": 0.6, "r2scan_rvv10_gap_without_spin_orbit_coupling_eV": 0.07, "spin_orbit_coupling_included": true, "bare_ionisation_energy_eV": 5.09, "bare_electron_affinity_eV": 4.49}, "film": {"formula": "Ba3P4", "space_group": "Fdd2", "lattice_lengths_A": [14.824, 18.217, 6.184], "face": "(110)", "cells_in_the_ending": 1, "outer_planes_before_relaxing": "P, Ba₂ at 0.7 Å, P₃ at 1.8 Å, Ba₂ at 2.6 Å", "on_the_relaxed_bare_face": "each element's outermost atom lies at a depth of 0.0 Å for P and 0.6 Å for Ba", "note": "The lattice lengths are the unstrained crystal's, and the bare levels the strained film's.", "hse06_gap_eV": 1.07, "r2scan_rvv10_gap_without_spin_orbit_coupling_eV": 0.64, "spin_orbit_coupling_included": true, "bare_ionisation_energy_eV": 3.3, "bare_electron_affinity_eV": 2.23}, "fit": "1 cell of Ba₃P₄(110) on 2 of PdSe₂(001), with [001] along [010], in 68.2 Å² and 128 atoms; the film is strained by −1.6% and −4.6% in the plane and +2.2% along its normal", "values": {"valence_offset_eV": -0.01, "conduction_offset_eV": 0.46, "work_of_separation_J_per_m2": 0.71, "shortest_distance_across_A": 2.4, "interface_dipole_eV": -1.79, "alignment": "between types I and II, as the two valence edges are nearly level"}, "standard_errors": {}, "definitions": {"valence_offset_eV": "The film's valence edge less the substrate's.", "conduction_offset_eV": "The film's conduction edge less the substrate's.", "work_of_separation_J_per_m2": "The energy to part the interface into two relaxed slabs, with the film still strained.", "shortest_distance_across_A": "The shortest distance between an atom of the substrate and one of the film.", "interface_dipole_eV": "How far joining raises the film's levels against the substrate's, from where a common vacuum level puts them."}, "search": ["the learned potential PET-MAD, with D3's dispersion, relaxed 32 placings, and has a work of separation of 0.78 J/m² for this one", "PdSe₂ ends, before relaxing and in one cell of its face, in Se₂, Pd₂ at 0.7 Å, Se₂ at 1.4 Å", "Ba₃P₄ ends, before relaxing and in one cell of its face, in P, Ba₂ at 0.7 Å, P₃ at 1.8 Å, Ba₂ at 2.6 Å"], "other_endings": [], "bonding": "shortest distance across 2.40 Å (P–Se, the film's atom first); contacts within 1.17 times their covalent radii and 0.7 Å of both atoms' shortest: P–Se 1.5 per nm² at 2.40 Å, Ba–Se 7.3 per nm² at 3.23–3.69 Å, Ba–Pd 4.4 per nm² at 3.31–3.68 Å", "structure": {"cell_A": [[0.0, 5.901, 0.0], [-11.554, 0.0, 0.0], [0.0, 0.0, 60.48]], "symbols": "Se Se Pd Pd Se Se Se Se Pd Pd Se Se Se Se Pd Pd Se Se Se Se Pd Pd Se Se Se Se Pd Pd Se Se Se Se Pd Pd Se Se Se Se Pd Pd Se Se Se Se Pd Pd Se Se Se Se Pd Pd Se Se Se Se Pd Pd Se Se Se Se Pd Pd Se Se Se Se Pd Pd Se Se P Ba Ba P P P Ba Ba P P P Ba Ba P P Ba Ba P P P Ba Ba P P P Ba Ba P P Ba Ba P P P Ba Ba P P P Ba Ba P P Ba Ba P P P Ba Ba P P P Ba Ba P", "substrate_atoms": 72, "positions_from_the_learned_potential_A": [[-0.63, 5.23, 7.56], [-2.25, 2.28, 7.56], [-2.86, 0.04, 8.34], [-5.8, 2.99, 8.35], [-5.13, 0.72, 9.0], [-3.52, 3.67, 9.0], [-2.25, 0.69, 11.37], [-0.64, 3.64, 11.37], [-5.78, 0.0, 12.07], [-2.89, 2.95, 12.07], [-3.53, 5.2, 12.79], [-5.13, 2.25, 12.79], [-0.65, 5.2, 15.22], [-2.24, 2.25, 15.22], [-2.89, 0.0, 15.94], [-5.78, 2.95, 15.94], [-5.13, 0.7, 16.67], [-3.53, 3.65, 16.67], [-2.24, 0.7, 19.09], [-0.65, 3.65, 19.09], [-5.78, 0.0, 19.82], [-2.89, 2.95, 19.82], [-3.53, 5.2, 20.54], [-5.13, 2.25, 20.54], [-0.65, 5.2, 22.97], [-2.24, 2.25, 22.97], [-2.89, 0.0, 23.69], [-5.78, 2.95, 23.69], [-5.13, 0.69, 24.4], [-3.53, 3.65, 24.4], [-2.05, 0.72, 26.78], [-0.5, 3.7, 27.04], [-5.79, 0.01, 27.37], [-2.83, 3.0, 27.35], [-3.55, 5.26, 28.09], [-5.05, 2.24, 27.99], [-6.41, 5.23, 7.56], [-8.03, 2.28, 7.56], [-8.64, 0.04, 8.34], [-0.02, 2.99, 8.35], [-10.91, 0.72, 9.0], [-9.3, 3.67, 9.0], [-8.02, 0.69, 11.37], [-6.42, 3.64, 11.37], [0.0, 0.0, 12.07], [-8.67, 2.95, 12.07], [-9.31, 5.2, 12.79], [-10.91, 2.25, 12.79], [-6.42, 5.2, 15.22], [-8.02, 2.25, 15.22], [-8.67, 0.0, 15.94], [0.0, 2.95, 15.94], [-10.91, 0.7, 16.67], [-9.31, 3.65, 16.67], [-8.02, 0.7, 19.09], [-6.42, 3.65, 19.09], [0.0, 0.0, 19.82], [-8.67, 2.95, 19.82], [-9.31, 5.2, 20.54], [-10.91, 2.25, 20.54], [-6.42, 5.2, 22.97], [-8.02, 2.25, 22.97], [-8.67, 0.0, 23.69], [0.0, 2.95, 23.69], [-10.91, 0.69, 24.4], [-9.32, 3.65, 24.4], [-8.1, 0.71, 26.9], [-6.52, 3.66, 26.73], [-11.48, 0.03, 27.81], [-8.69, 3.0, 27.68], [-9.23, 5.26, 28.54], [-10.86, 2.26, 28.59], [-1.81, 2.02, 52.92], [-10.37, 2.15, 52.19], [-4.51, 0.74, 52.26], [-1.46, 0.72, 51.21], [-5.46, 3.58, 51.22], [-7.28, 2.34, 51.31], [-7.72, 5.24, 49.95], [-2.22, 3.73, 50.34], [-8.7, 2.28, 49.46], [-10.4, 3.71, 49.49], [-2.84, 0.79, 49.3], [-11.34, 0.71, 48.32], [-5.61, 2.21, 48.27], [-2.47, 2.19, 47.61], [-6.42, 5.12, 47.07], [-3.26, 5.15, 46.42], [-9.15, 3.64, 46.35], [-6.07, 3.76, 45.36], [-10.02, 0.67, 45.3], [-0.21, 5.23, 45.28], [-0.94, 2.28, 44.38], [-6.71, 0.82, 44.39], [-1.72, 5.24, 43.53], [-3.46, 0.69, 43.5], [-7.44, 3.76, 43.44], [-4.35, 3.66, 42.44], [-10.24, 5.14, 42.37], [-7.07, 5.14, 41.73], [-11.02, 2.17, 41.19], [-7.86, 2.2, 40.54], [-2.2, 0.69, 40.47], [-10.68, 0.81, 39.48], [-3.07, 3.62, 39.42], [-4.82, 2.28, 39.4], [-5.55, 5.23, 38.5], [-11.31, 3.77, 38.52], [-6.33, 2.29, 37.65], [-8.06, 3.64, 37.62], [-0.48, 0.81, 37.56], [-8.95, 0.71, 36.57], [-3.29, 2.19, 36.5], [-0.12, 2.19, 35.85], [-4.03, 5.09, 35.38], [-0.87, 5.17, 34.66], [-6.8, 3.81, 34.44], [-3.62, 3.7, 33.71], [-7.74, 0.94, 33.48], [-9.41, 5.42, 33.43], [-10.4, 2.45, 32.93], [-4.16, 0.66, 32.6], [-10.82, 5.43, 31.65], [-1.12, 0.71, 31.82], [-4.86, 3.47, 31.77], [-1.78, 3.74, 30.41], [-7.32, 1.73, 30.28], [-5.87, 4.84, 30.59]], "relaxed_positions_A": [[-0.63, 5.23, 7.56], [-2.25, 2.28, 7.56], [-2.86, 0.04, 8.34], [-5.8, 2.99, 8.35], [-5.13, 0.72, 9.0], [-3.52, 3.67, 9.0], [-2.25, 0.69, 11.37], [-0.64, 3.64, 11.37], [-5.78, 0.0, 12.07], [-2.89, 2.95, 12.07], [-3.53, 5.2, 12.79], [-5.13, 2.25, 12.79], [-0.65, 5.2, 15.22], [-2.24, 2.25, 15.22], [-2.89, 0.0, 15.94], [-5.78, 2.95, 15.94], [-5.13, 0.7, 16.67], [-3.53, 3.65, 16.67], [-2.24, 0.7, 19.09], [-0.65, 3.65, 19.09], [-5.78, 0.0, 19.82], [-2.89, 2.95, 19.82], [-3.53, 5.2, 20.54], [-5.13, 2.25, 20.54], [-0.65, 5.2, 22.97], [-2.24, 2.25, 22.97], [-2.89, 0.0, 23.69], [-5.78, 2.95, 23.69], [-5.13, 0.69, 24.41], [-3.53, 3.65, 24.41], [-2.11, 0.86, 26.59], [-0.74, 3.81, 26.94], [-5.91, 0.01, 27.26], [-3.0, 3.02, 27.41], [-3.89, 5.17, 28.5], [-5.18, 2.19, 27.99], [-6.41, 5.23, 7.56], [-8.03, 2.28, 7.56], [-8.64, 0.04, 8.34], [-0.02, 2.99, 8.35], [-10.91, 0.72, 9.0], [-9.3, 3.67, 9.0], [-8.02, 0.69, 11.37], [-6.42, 3.64, 11.37], [0.0, 0.0, 12.07], [-8.67, 2.95, 12.07], [-9.31, 5.2, 12.79], [-10.91, 2.25, 12.79], [-6.42, 5.2, 15.22], [-8.02, 2.25, 15.22], [-8.67, 0.0, 15.94], [0.0, 2.95, 15.94], [-10.91, 0.7, 16.67], [-9.31, 3.65, 16.67], [-8.02, 0.7, 19.09], [-6.42, 3.65, 19.09], [0.0, 0.0, 19.82], [-8.67, 2.95, 19.82], [-9.31, 5.2, 20.54], [-10.91, 2.25, 20.54], [-6.42, 5.2, 22.97], [-8.02, 2.25, 22.97], [-8.67, 0.0, 23.69], [0.0, 2.95, 23.69], [-10.91, 0.7, 24.41], [-9.33, 3.66, 24.4], [-8.2, 0.73, 26.71], [-6.58, 3.64, 26.65], [-11.6, 0.1, 27.67], [-8.79, 3.01, 27.52], [-9.35, 5.26, 28.38], [-10.99, 2.33, 28.38], [-1.75, 1.96, 52.86], [-10.32, 2.09, 52.13], [-4.45, 0.67, 52.2], [-1.4, 0.66, 51.15], [-5.4, 3.52, 51.16], [-7.22, 2.28, 51.25], [-7.66, 5.18, 49.89], [-2.16, 3.67, 50.28], [-8.65, 2.22, 49.4], [-10.34, 3.65, 49.43], [-2.78, 0.73, 49.24], [-11.28, 0.65, 48.26], [-5.55, 2.15, 48.21], [-2.41, 2.13, 47.54], [-6.36, 5.05, 47.01], [-3.2, 5.09, 46.36], [-9.09, 3.58, 46.29], [-6.02, 3.7, 45.29], [-9.96, 0.61, 45.24], [-0.15, 5.17, 45.21], [-0.88, 2.22, 44.32], [-6.65, 0.76, 44.33], [-1.67, 5.18, 43.46], [-3.4, 0.62, 43.43], [-7.38, 3.7, 43.37], [-4.29, 3.6, 42.38], [-10.18, 5.08, 42.31], [-7.01, 5.08, 41.67], [-10.96, 2.1, 41.13], [-7.81, 2.14, 40.48], [-2.14, 0.63, 40.41], [-10.62, 0.75, 39.42], [-3.01, 3.56, 39.36], [-4.76, 2.22, 39.34], [-5.49, 5.17, 38.44], [-11.25, 3.71, 38.46], [-6.27, 2.23, 37.59], [-8.0, 3.57, 37.56], [-0.42, 0.75, 37.5], [-8.89, 0.65, 36.51], [-3.23, 2.13, 36.43], [-0.06, 2.13, 35.79], [-3.9, 5.03, 35.23], [-0.78, 5.13, 34.55], [-6.71, 3.73, 34.45], [-3.53, 3.62, 33.55], [-7.62, 0.84, 33.41], [-9.29, 5.31, 33.3], [-10.33, 2.37, 32.9], [-4.09, 0.6, 32.46], [-10.63, 5.43, 31.46], [-1.01, 0.61, 31.69], [-5.0, 3.43, 31.73], [-1.74, 3.66, 30.41], [-7.42, 1.56, 30.23], [-5.57, 4.79, 30.17]], "largest_force_eV_per_A": 0.055}, "notes_on_the_results": {"warnings": ["The joined cell has rearranged, moving an atom of Ba in Ba₃P₄ by 2.4 Å, and another search could end elsewhere.", "The comparison with measurements had no search of the whole zone, and took every spin–orbit shift from r²SCAN, so it doesn't test how the edges of PdSe₂ are found here."]}, "run_times": ["structure search with the learned potential PET-MAD and D3 (128 atoms): 261 s on 16 vCPUs (AMD EPYC).", "r²SCAN+rVV10 potentials and edges of a bulk crystal in our DFT code, 2 runs (12 to 14 atoms): 7 to 18 s each on 16 vCPUs (AMD EPYC, Intel Xeon).", "HSE06 band edges of a bulk crystal in our DFT code, 2 runs (12 to 14 atoms): 19 s each on 16 vCPUs (AMD EPYC).", "r²SCAN+rVV10 relaxation of a slab in our DFT code, 3 runs (56 to 128 atoms): 106 to 2,157 s each on 16 vCPUs (Intel Xeon).", "r²SCAN+rVV10 single point of a slab in our DFT code, 3 runs (56 to 128 atoms): 65 to 346 s each on 16 vCPUs (Intel Xeon).", "HSE06 band edges of PdSe₂, at listed points and over the zone, in our DFT code (12 atoms): 21 s on 16 vCPUs (AMD EPYC).", "HSE06 band edges of PdSe₂ over the zone, without and with spin–orbit coupling, each started from r²SCAN, in our DFT code (12 atoms): 339 s on 16 vCPUs (Intel Xeon).", "HSE06 band edges of Ba₃P₄, at listed points and over the zone, in our DFT code (14 atoms): 31 s on 16 vCPUs (AMD EPYC)."]}